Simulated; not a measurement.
{"film": "amorphous Ga–Zn oxide (Ga:Zn = 2:1)", "defect": "one added O", "series": "Added O atoms in amorphous Ga–Zn oxide (Ga:Zn = 2:1), from site to site", "method": "Plane-wave PAW DFT in our DFT code, at the one k-point (¼, ¼, ¼) and at the film's own fixed lattice. r²SCAN found the structures, with the middle of a smooth cutoff at 330 eV in the searches and then at 540 eV. HSE06, DD-PBE0 and HISS are single points at those structures, at 510 eV. DD-PBE0 has 1/ε∞ = 0.313 of exact exchange, by the film's calculated ε∞, and HISS is a double range-separated hybrid. An even number of electrons was relaxed without spin, and then tested for a lower magnetic state in r²SCAN, but in the hybrids only at a peroxide's saddles with a narrow gap. \"HSE06, relaxed\" is no single point, but has each structure converged again in HSE06. At each charge DFT relaxed starting structures about the site. Where a first round of those gave a form of the wanted sort, with an even number of electrons, a learned potential proposed more. The lowest form of that sort was taken, which needn't be the lowest in the cell. Where hops were searched, it then settled, step by step, into any lower minimum that it reaches with its charge kept, either over less than 0.2 eV or, if that minimum is no hop away, by a way no higher than its lowest hop. The film wasn't annealed about it. At −2 the added O is an oxide ion like the rest, and is taken to be the one that is left over when all O are matched to the perfect film's sites by the least movement. At 0 two O are bonded, as a peroxide. The first starts lay within about 3.5 Å of the chosen O, and were followed wherever they relaxed to. The charge −1, which has one hole within 4.2 Å of the added O, was searched from their forms. A single hole counts as trapped if two atoms have at least 0.45 of its spin in r²SCAN, by Hirshfeld's moments. r²SCAN tends to spread a hole, and to distort the film too little about it. It may find none where a hybrid would, and the hybrids' single points may bind one too weakly. That, or a missed form, would make the correlation energy U too low. So a hole was also relaxed in HSE06 directly, with the metals pushed back from one O near the defect, and the spin set there. It began from r²SCAN's lowest minimum, or from the form with no hole, and r²SCAN's starts may include its result. In \"HSE06, relaxed\", levels and comparisons between sites take the lower of the two forms, unless that hole went over 4.2 Å away. Where it's over 0.1 eV the lower, those comparisons leave out the other methods' values that involve this charge, as a film's means always do. They leave out those values in every method where HSE06's hole didn't stay at the defect, and r²SCAN's lies over 0.2 eV above one that spread or went elsewhere. A hop moves the defect by over 1.5 Å, or changes which anions are bonded to each other. It keeps its charge all the way, and in r²SCAN has a barrier back of at least 0.15 eV. Ways on which the charge leaves for a band weren't aimed at, and don't count. An oxide ion often moves by pushing on the next, so any O within 3 Å of it may make that move. But where the spare's own place moves no more than 1.5 Å, it's called a rearrangement, and isn't ranked among the ion's hops. A peroxide's paths were searched without spin, so a lower one on which its two holes part would be missed. A hop's barrier is r²SCAN's highest saddle over the start, with no zero-point energy or correction for images. Where it has several, those within 0.1 eV of that one were tested too, and some lower ones, as where its prefactor is large. So was every saddle at which a peroxide's bond is over 1.6 Å long, or shared with a third O, as the hybrids raise those. Its rate adds the waiting time over any of them that lengthens the wait by a quarter or more in some method. An untested one may still be the slowest. A rate is along that one way, and counts no time in any minimum but the start. A hop's end may fall further. A single hop may be undone, so these aren't the activation energies of diffusion. Climbing-image nudged elastic bands (NEBs) ran towards the likeliest neighbouring minima. A saddle was sought at each hump, and any that converged was relaxed down both sides, until saddles, or NEBs with no hump, joined the two ends, or a few rounds had run. The lowest hops found are given, with each sort of end in turn. Rates are from harmonic transition-state theory with quantum modes and no thermal expansion, times Skodje and Truhlar's tunnelling factor for a parabolic barrier. A prefactor is one saddle's rate divided by exp(−barrier/kT), so it includes the zero-point energy, which the barrier leaves out. Every method's rate has r²SCAN's prefactor, in which any other mode within 15 cm⁻¹ of zero counts as 15. The modes are the whole cell's, at the lower cutoff. Structures and charges are r²SCAN's. A way that was still unjoined after a few rounds of NEBs was dropped, unless those put it under every joined hop, in which case more were run. In, Ga and Zn count as bonded to O, F or N within 2.65, 2.35 and 2.5 Å, and to Cl within 0.35 more. Two anions are bonded within 2.1 Å, or 2.3 with Cl. A metal's count of O leaves out an added O₂. Its bond to O is broken or made if it passes that length by 0.15 Å on both sides.", "film's_making": "The film is modelled by 8 cubic, periodic and stoichiometric cells of 168 atoms, with no surface and no hydrogen of their own. A learned potential cooled each from a melt, at 10 K/ps from 1,900 to 700 K, at no pressure. r²SCAN relaxed the cells to zero pressure, though a cube keeps a shear stress of about 1 GPa, and aged them: it put a vacancy (neutral, and +2) or a proton at each O, or a hydride beside each metal atom, relaxed, undid that and relaxed again, and kept any form that was over 0.04 eV lower with no O–O or metal–metal bond. A wider search can still find lower ones. A sputtered or ALD film isn't made so, and its structure may differ.", "known_errors": "At 14 sites of seven such defects in two compositions, r²SCAN's search was repeated with about twice the starts and paths. Two, of F and Cl in an O's place, found lower starts and hadn't ended. Of the others' 14 lowest barriers, eight stayed within 0.05 eV, and six fell, by 3 to 23%, so a lower hop is often missed. Converged again in cells four times as large, in r²SCAN at the lower cutoff, 13 barriers moved by 0.06 eV (root mean square; 4% of their mean), and one of them by about 20%. Another, which moves 26 atoms, didn't converge there. At the same structures, 94 r²SCAN barriers, none of them O₂'s, differed in VASP by 0.05 eV (root mean square; 4% of their mean), and the oxide ion's by 9%. Against the RPA at the same structures, 131 barriers of F, Cl, N₂ and the oxide ion differed by 8% in r²SCAN, 4% in HSE06, 5% in DD-PBE0 and 14% in HISS (root mean squares, over their mean of 1.3 eV). But 31 of a peroxide were on average 5% under the RPA's in r²SCAN, and 28% over it in HSE06, 33% in DD-PBE0 and 55% in HISS. These defects' prefactors weren't tested, and nor was the harmonic approximation.", "lab_check": "We know of no measured barrier or rate that is surely this defect's, so these values are unchecked.", "cell": {"atoms": "Ga48 Zn24 O96", "side_Å": 12.9, "film's_density_g/cm³": 5.08}, "site": "cell 7, site 112, an O that was chosen at random, apart from its cell's others", "charges": [{"charge": "−2", "start": {"it_is": "an oxide ion", "its_anions": [{"atom": "O", "its_metals_(and_how_many_O_each_has)": "Ga at 1.88 Å (5 O), Zn at 1.95 Å (4 O), Ga at 2.07 Å (5 O), Zn at 2.17 Å (5 O)", "Bader_charge_e": -1.32}]}, "other_charges'_lowest_forms,_with_electrons_at_the_conduction_edge": {"0": {"away_Å": 6.7, "over_this_start,_with_that_move_but_no_barrier_eV": {"r²SCAN": 2.31, "HSE06": 2.82, "DD-PBE0": 3.98, "HISS": 3.74, "HSE06, relaxed": 2.85}}, "−1": {"away_Å": 0.1, "over_this_start,_with_that_move_but_no_barrier_eV": {"r²SCAN": 1.1, "HSE06": 1.57, "DD-PBE0": 2.17, "HISS": 2.1, "HSE06, relaxed": 1.54}}}, "search": "22 relaxations at neighbouring places, 19 NEBs and 20 saddles, some of which may be the same", "hops": [{"hop": "the spare oxide ion moves on", "the_spare's_place_moves,_whichever_O_takes_it,_by_Å": 1.92, "saddles_on_the_way": 3, "film's_change": {"furthest_move": "O by 1.92 Å", "move_over_0.5_Å": "4 O", "bonds_broken": "2 Ga–O and 3 Zn–O", "bonds_made": "1 Ga–O and 2 Zn–O"}, "saddle": {"its_unstable_mode_moves_most": "O", "moving_O's_metals": "Ga at 1.83 Å (5 O), Ga at 1.94 Å (5 O), Zn at 1.95 Å (5 O), Zn at 2.46 Å (5 O)", "atoms_within_3.5_Å_of_the_moving_O_xyz": "O 0.00 0.00 0.00; Ga -1.16 0.58 -1.29; Ga 1.76 0.23 -0.78; Zn 0.64 -0.96 1.58; Zn 0.24 2.41 0.42; O 0.69 0.88 -2.26; O 2.15 -1.33 0.29; O -1.43 2.22 -0.57; O -2.65 -0.39 -0.45; O 0.71 0.70 2.56; O 2.12 1.81 0.14; Ga -2.41 -0.39 1.43; O -1.27 -1.66 1.99", "imaginary_wavenumber_cm⁻¹": 86}, "end": {"it_is": "an oxide ion", "its_anions": [{"atom": "O", "its_metals_(and_how_many_O_each_has)": "Ga at 1.85 Å (5 O), Ga at 1.92 Å (5 O), Zn at 2.02 Å (5 O)", "Bader_charge_e": -1.32}]}, "end_over_the_start_eV": {"r²SCAN": 0.18, "HSE06": 0.17, "DD-PBE0": 0.2, "HISS": 0.19, "HSE06, relaxed": 0.16}, "barrier_eV": {"r²SCAN": 0.43, "HSE06": 0.41, "DD-PBE0": 0.39, "HISS": 0.36, "HSE06, relaxed": 0.41}, "barrier's_range_across_methods": {"eV": 0.07, "percent_of_their_mean": 17}, "zero-point_change_eV": 0.01, "other_saddles_that_slow_it": [{"over_r²SCAN's_highest_eV": {"r²SCAN": -0.02, "HSE06": -0.02, "DD-PBE0": -0.03, "HISS": -0.02}, "imaginary_wavenumber_cm⁻¹": 107, "zero-point_change_eV": 0.01, "prefactor_THz": {"100 °C": 3.2, "250 °C": 3.5, "400 °C": 3.6}}, {"over_r²SCAN's_highest_eV": {"r²SCAN": -0.09, "HSE06": -0.07, "DD-PBE0": -0.05, "HISS": 0.0}, "imaginary_wavenumber_cm⁻¹": 63, "zero-point_change_eV": -0.01, "prefactor_THz": {"100 °C": 3.4, "250 °C": 3.3, "400 °C": 3.3}}], "rates": {"100 °C": {"prefactor_THz": 2.3, "log10_of_the_rate_per_second": {"r²SCAN": 6.5, "HSE06": 6.7, "DD-PBE0": 6.9, "HISS": 7.2, "HSE06, relaxed": 6.7}, "range_in_decades": 0.7}, "250 °C": {"prefactor_THz": 2.5, "log10_of_the_rate_per_second": {"r²SCAN": 8.1, "HSE06": 8.2, "DD-PBE0": 8.4, "HISS": 8.6, "HSE06, relaxed": 8.3}, "range_in_decades": 0.5}, "400 °C": {"prefactor_THz": 2.7, "log10_of_the_rate_per_second": {"r²SCAN": 9.0, "HSE06": 9.1, "DD-PBE0": 9.2, "HISS": 9.4, "HSE06, relaxed": 9.1}, "range_in_decades": 0.4}}, "notes": ["Its rates count the other saddles given too, while the barrier and the prefactor beside them are those of r²SCAN's highest alone. A height over it is from single points at both saddles, as the search left them, with spin tested only at a narrow gap. Relaxed HSE06 takes HSE06's."]}, {"hop": "the spare oxide ion moves on", "the_spare's_place_moves,_whichever_O_takes_it,_by_Å": 4.21, "saddles_on_the_way": 2, "film's_change": {"furthest_move": "O by 1.75 Å", "move_over_0.5_Å": "9 O, 3 Ga and 1 Zn", "bonds_broken": "2 Ga–O and 6 Zn–O", "bonds_made": "3 Ga–O and 3 Zn–O"}, "saddle": {"its_unstable_mode_moves_most": "O", "moving_O's_metals": "Ga at 1.85 Å (5 O), Ga at 1.90 Å (5 O), Zn at 1.97 Å (5 O)", "atoms_within_3.5_Å_of_the_moving_O_xyz": "O 0.00 0.00 0.00; Ga -0.65 0.68 -1.60; Ga -1.58 -0.19 1.03; Zn 1.22 -0.79 1.32; O -2.34 -0.18 -0.95; O -0.65 -1.18 2.24; O -0.77 2.40 -0.98; Zn 0.91 2.59 0.01; O 1.49 0.94 2.11; O 1.23 0.68 -2.37; O 2.50 -1.21 -0.17; Ga 2.59 0.33 -1.19; O -1.86 1.59 1.79; O -0.79 -2.90 -1.20; O 2.76 1.88 -0.24; Zn 0.02 1.81 2.83; Ga -2.36 -1.95 -1.51", "imaginary_wavenumber_cm⁻¹": 76}, "end": {"it_is": "an oxide ion", "its_anions": [{"atom": "O", "its_metals_(and_how_many_O_each_has)": "Ga at 1.83 Å (4 O), Ga at 1.85 Å (4 O), Zn at 2.15 Å (4 O)", "Bader_charge_e": -1.33}]}, "end_over_the_start_eV": {"r²SCAN": 0.13, "HSE06": 0.19, "DD-PBE0": 0.24, "HISS": 0.26, "HSE06, relaxed": 0.19}, "barrier_eV": {"r²SCAN": 0.49, "HSE06": 0.53, "DD-PBE0": 0.57, "HISS": 0.63, "HSE06, relaxed": 0.54}, "barrier's_range_across_methods": {"eV": 0.14, "percent_of_their_mean": 26}, "zero-point_change_eV": -0.04, "rates": {"100 °C": {"prefactor_THz": 16.0, "log10_of_the_rate_per_second": {"r²SCAN": 6.6, "HSE06": 6.0, "DD-PBE0": 5.5, "HISS": 4.7, "HSE06, relaxed": 6.0}, "range_in_decades": 1.9}, "250 °C": {"prefactor_THz": 14.0, "log10_of_the_rate_per_second": {"r²SCAN": 8.4, "HSE06": 8.0, "DD-PBE0": 7.6, "HISS": 7.1, "HSE06, relaxed": 8.0}, "range_in_decades": 1.4}, "400 °C": {"prefactor_THz": 13.0, "log10_of_the_rate_per_second": {"r²SCAN": 9.5, "HSE06": 9.1, "DD-PBE0": 8.8, "HISS": 8.4, "HSE06, relaxed": 9.1}, "range_in_decades": 1.1}}, "notes": ["Much of the cell rearranges on the way, so its barrier and prefactor may depend strongly on the cell's size."]}], "barriers_of_the_other_hops_that_were_found,_in_r²SCAN_at_the_lower_cutoff_eV": [0.92, 0.95, 1.22, 1.79]}, {"charge": "0", "start": {"it_is": "a peroxide ion", "bonds": ["O–O at 1.462 Å"], "its_anions": [{"atom": "O", "its_metals_(and_how_many_O_each_has)": "Ga at 2.06 Å (5 O), Ga at 2.22 Å (5 O)", "Bader_charge_e": -0.72}, {"atom": "O", "its_metals_(and_how_many_O_each_has)": "Ga at 1.95 Å (5 O), Ga at 2.08 Å (5 O)", "Bader_charge_e": -0.72}]}, "other_charges'_lowest_forms,_with_electrons_at_the_conduction_edge": {"−1": {"away_Å": 6.6, "over_this_start,_with_that_move_but_no_barrier_eV": {"r²SCAN": -1.22, "HSE06": -1.24, "DD-PBE0": -1.81, "HISS": -1.64, "HSE06, relaxed": -1.32}}, "−2": {"away_Å": 6.7, "over_this_start,_with_that_move_but_no_barrier_eV": {"r²SCAN": -2.31, "HSE06": -2.82, "DD-PBE0": -3.98, "HISS": -3.74, "HSE06, relaxed": -2.85}}}, "search": "36 relaxations at neighbouring places, 18 NEBs and 20 saddles, some of which may be the same", "hops": [{"hop": "the O–O bond passes to another pair of O", "saddles_on_the_way": 2, "film's_change": {"furthest_move": "O by 1.88 Å", "move_over_0.5_Å": "3 O and 2 Ga", "bonds_broken": "3 Ga–O and 2 Zn–O", "bonds_made": "2 Ga–O and 1 Zn–O"}, "saddle": {"its_unstable_mode_moves_most": "O", "bonds": ["O–O at 2.018 Å", "O–O at 1.814 Å"], "its_anions": [{"atom": "O", "its_metals_(and_how_many_O_each_has)": "Zn at 1.92 Å (4 O), Ga at 1.94 Å (5 O), Ga at 2.16 Å (5 O)", "Bader_charge_e": -1.12}, {"atom": "O", "its_metals_(and_how_many_O_each_has)": "Ga at 1.94 Å (5 O), Ga at 2.12 Å (5 O), Ga at 2.25 Å (5 O)", "Bader_charge_e": -1.01}, {"atom": "O", "its_metals_(and_how_many_O_each_has)": "Ga at 1.92 Å (5 O), Ga at 1.93 Å (5 O)", "Bader_charge_e": -0.71}], "moving_O's_metals": "Ga at 1.92 Å (5 O), Ga at 1.93 Å (5 O)", "atoms_within_3.5_Å_of_the_moving_O_xyz": "O 0.00 0.00 0.00; O -0.31 -1.20 -1.32; Ga 1.88 0.41 0.02; Ga -1.69 0.10 -0.93; O 0.50 1.50 1.26; O -2.42 -0.86 0.60; O 2.25 -1.09 1.03; O -1.65 1.90 -1.08; Zn -0.17 2.76 -0.03; O 2.26 -0.05 -1.73; Zn 1.27 -2.68 0.48; Ga -1.82 -0.48 2.40; Zn 1.60 -0.43 2.65; O -0.27 -1.07 3.12; Ga 1.60 -1.58 -2.47; O 1.47 2.82 -1.15; Ga -2.17 -2.69 0.14; O -1.86 1.36 2.60", "imaginary_wavenumber_cm⁻¹": 313}, "end": {"it_is": "a peroxide ion", "bonds": ["O–O at 1.467 Å"], "its_anions": [{"atom": "O", "its_metals_(and_how_many_O_each_has)": "Ga at 1.98 Å (4 O), Ga at 1.99 Å (4 O)", "Bader_charge_e": -0.76}, {"atom": "O", "its_metals_(and_how_many_O_each_has)": "Zn at 1.95 Å (4 O), Ga at 1.97 Å (5 O)", "Bader_charge_e": -0.68}]}, "end_over_the_start_eV": {"r²SCAN": -0.15, "HSE06": -0.23, "DD-PBE0": -0.3, "HISS": -0.46, "HSE06, relaxed": -0.23}, "barrier_eV": {"r²SCAN": 1.28, "HSE06": 1.64, "DD-PBE0": 1.75, "HISS": 1.88, "HSE06, relaxed": 1.65}, "barrier's_range_across_methods": {"eV": 0.59, "percent_of_their_mean": 36}, "zero-point_change_eV": -0.04, "rates": {"100 °C": {"prefactor_THz": 22.0, "log10_of_the_rate_per_second": {"r²SCAN": -4.0, "HSE06": -8.8, "DD-PBE0": -10.3, "HISS": -12.0, "HSE06, relaxed": -8.9}, "range_in_decades": 8.0}, "250 °C": {"prefactor_THz": 19.0, "log10_of_the_rate_per_second": {"r²SCAN": 0.9, "HSE06": -2.5, "DD-PBE0": -3.6, "HISS": -4.8, "HSE06, relaxed": -2.6}, "range_in_decades": 5.7}, "400 °C": {"prefactor_THz": 17.0, "log10_of_the_rate_per_second": {"r²SCAN": 3.6, "HSE06": 1.0, "DD-PBE0": 0.1, "HISS": -0.8, "HSE06, relaxed": 0.9}, "range_in_decades": 4.4}}}], "barriers_of_the_other_hops_that_were_found,_in_r²SCAN_at_the_lower_cutoff_eV": [1.36, 1.39, 1.53, 1.65, 1.89, 2.1, 2.33], "notes": ["r²SCAN's search also met a minimum 0.21 eV under the start, with the defect 2.9 Å away and 8 of the atoms moved by over 0.5 Å.", "In r²SCAN, HSE06, DD-PBE0, HISS and relaxed HSE06, another charge's lowest form lies under the top of every hop that was found, so it may sooner change its charge in a film that has free electrons. Doing so in place may take more."]}], "note_on_the_runs": "A run of rough relaxations has up to four, with the time of all and the steps of the longest.", "run_times": ["rough r²SCAN relaxations of a search, in our DFT code, 15 runs (169 atoms): 316 to 2,654 s each on 4 vCPUs (AMD EPYC, AMD EPYC 9755, Intel Xeon).", "rough r²SCAN bands, with their saddles and descents, in our DFT code, 37 runs (169 atoms): 248 to 8,360 s each on 4 vCPUs (AMD EPYC, AMD EPYC 9755, Intel Xeon).", "r²SCAN saddle search and single point, in our DFT code, 3 runs (169 atoms): 248 to 499 s each on 8 vCPUs (AMD EPYC 9755, Intel Xeon).", "single points in HSE06, DD-PBE0, HISS, with the search for lower states, in our DFT code, 6 runs (169 atoms): 36 to 44 s each on one H100.", "HSE06 saddle search and single point, in our DFT code, 3 runs (169 atoms): 26 to 30 s each on one H100.", "r²SCAN relaxation and single point, in our DFT code, 3 runs (169 atoms): 211 to 236 s each on 8 vCPUs (AMD EPYC 9755).", "HSE06 relaxation and single point, in our DFT code, 3 runs (169 atoms): 22 to 27 s each on one H100.", "the whole cell's rough r²SCAN force constants, by finite differences, in our DFT code, 7 runs (169 atoms): 177 to 213 s each on one H100.", "single points in r²SCAN, HSE06, DD-PBE0, HISS, with the search for lower states, in our DFT code, 3 runs (169 atoms): 39 to 51 s each on one H100."]}